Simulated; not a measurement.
{"formula": "V9Se8", "space_group": "P1", "property": "Bader charges", "method": {"name": "r²SCAN, with Bader's analysis of the density", "program": "our DFT code", "known_error": "In our tests on over 100 crystals, our DFT code's and VASP's mean charges of an element differed by 0.01 e in the median, and by about 0.3 e at most, in perchlorates, where our DFT code's match a calculation with all the electrons."}, "notes": ["Sites are numbered by element in the order of the structure's list, and are given only where an element's atoms differ by 0.05 e or more.", "A Bader charge is not an oxidation state: in a salt it's usually smaller, and in an alloy it also counts how the atoms share the space.", "Our own script averages the atoms' charges, and gives any maximum of the density on a bond between two like atoms of a non-metal or metalloid to those atoms.", "The remaining notes are on the crystal's structure and ground state.", "r²SCAN can choose the wrong magnetic order, or give one to a crystal that really has none."], "caution": "The crystal's structure or ground state is in some doubt; see the notes after the results.", "structure": {"cell": {"a": 6.75, "b": 6.986, "c": 7.318, "alpha": 74.93, "beta": 74.44, "gamma": 88.69}, "sites": [["V", "1a", 0, 0, 0], ["V", "1a", 0.0105, 0.9862, 0.5021], ["V", "1a", 0.178, 0.3723, 0.862], ["V", "1a", 0.2243, 0.3824, 0.3466], ["V", "1a", 0.6702, 0.2269, 0.0262], ["V", "1a", 0.8502, 0.6155, 0.3878], ["V", "1a", 0.8457, 0.6028, 0.8821], ["V", "1a", 0.919, 0.2952, 0.6656], ["V", "1a", 0.9276, 0.3014, 0.2197], ["Se", "1a", 0.136, 0.6364, 0.5542], ["Se", "1a", 0.1389, 0.6446, 0.0562], ["Se", "1a", 0.2633, 0.1175, 0.6501], ["Se", "1a", 0.2693, 0.1106, 0.1577], ["Se", "1a", 0.5895, 0.4897, 0.7298], ["Se", "1a", 0.6051, 0.4985, 0.2244], ["Se", "1a", 0.7232, 0.9568, 0.829], ["Se", "1a", 0.7243, 0.9672, 0.3355]], "relaxed_in": "r²SCAN", "starting_structure": "a guess, made by putting other elements into another crystal's structure, and relaxing or resizing it with learned potentials"}, "values": {"mean_charges_e": {"V": 0.95, "Se": -1.07}, "charges_of_unlike_sites_e": {"V1": 1.03, "V2": 1.08, "V3": 0.9, "V4": 0.97, "V5": 0.92, "V6": 1.07, "V7": 1.07, "V8": 0.76, "V9": 0.73, "Se1": -1.11, "Se2": -1.1, "Se3": -0.99, "Se4": -1.09, "Se5": -1.05, "Se6": -1.06, "Se7": -1.05, "Se8": -1.06}, "mean_basin_volumes_Å3": {"V": 11.6, "Se": 27.0}}, "ground_state": {"method": "r²SCAN", "program": "our DFT code", "energy_above_hull_meV_per_atom": 97, "magnetic_order": "antiferromagnetic"}, "notes_on_the_results": {"notes": ["The remaining notes are on the crystal's structure and ground state.", "Without a U, the gap in r²SCAN of a compound with moments on an open d shell can be several times too narrow."]}, "run_times": {"this_property": ["Our DFT code, r²SCAN single point with Bader charges (34 atoms, 72 k-points, spin-polarised): 3.9 min on 16 vCPUs (AMD EPYC)."]}}